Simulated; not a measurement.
{"series": "The 180° wall on (010), with the tetragonal pattern kept and the polar layers in register, moving so that each oxygen stays within its own tetrahedron of cations, in HfO₂ with about 12% of its Hf replaced, in arrangement 1", "what_changes": "the guests", "about": "These values are gathered from the members' own records, and the series may have further members that aren't given here. A pair of members is compared in the methods that have both. The methods disagree on it if two put it in opposite orders, each by more than any stated margin, and it's otherwise too close to tell if one is within that margin. Signs are counted likewise. A percentage is null where the mean size is within the margin. Agreement between methods doesn't show that they're right.", "quantities": [{"quantity": "the wall's energy, in mJ/m²", "methods_and_checks": ["Plane-wave PAW DFT at 0 K in the DFT code. The structures are r²SCAN+rVV10's, and the other methods are single points on those, scaled to their own lattices. No directly measured wall energy was found to check these against."], "members": [{"member": "Ce", "r²SCAN+rVV10": 316.0, "r²SCAN": 289.0, "PBEsol": 292.0, "LDA": 325.0, "HSE06": 276.0}, {"member": "La and Ta in the ratio 1:1", "note": "One of those two cells sheared by 0.6 Å, so a layer of it may have turned towards the monoclinic phase.", "r²SCAN+rVV10": 331.0, "r²SCAN": 288.0, "PBEsol": 307.0, "LDA": 368.0, "HSE06": 270.0}, {"member": "Ti", "r²SCAN+rVV10": 309.0, "r²SCAN": 264.0, "PBEsol": 288.0, "LDA": 353.0, "HSE06": 232.0}, {"member": "Y and Nb in the ratio 1:1", "r²SCAN+rVV10": 355.0, "r²SCAN": 313.0, "PBEsol": 330.0, "LDA": 392.0, "HSE06": 289.0}, {"member": "Zr", "r²SCAN+rVV10": 408.0, "r²SCAN": 375.0, "PBEsol": 383.0, "LDA": 429.0, "HSE06": 361.0}], "agreement": {"margin": 10.0, "all methods": {"on_each_member's_sign": {"agree": 5, "disagree": 0}, "on_each_pair's_order": {"agree": 8, "disagree": 1, "too_close_to_tell": 1}}, "r²SCAN against r²SCAN+rVV10": {"on_each_member's_sign": {"agree": 5, "disagree": 0}, "on_each_pair's_order": {"agree": 8, "disagree": 0, "too_close_to_tell": 2}, "mean_difference": -38.0, "mean_absolute_difference_as_percent_of_the_mean_size": 11.1, "mean_absolute_difference_in_changes_between_members_as_percent_of_their_mean_size": 19.4}, "PBEsol against r²SCAN+rVV10": {"on_each_member's_sign": {"agree": 5, "disagree": 0}, "on_each_pair's_order": {"agree": 9, "disagree": 0, "too_close_to_tell": 1}, "mean_difference": -23.8, "mean_absolute_difference_as_percent_of_the_mean_size": 6.9, "mean_absolute_difference_in_changes_between_members_as_percent_of_their_mean_size": 3.8}, "LDA against r²SCAN+rVV10": {"on_each_member's_sign": {"agree": 5, "disagree": 0}, "on_each_pair's_order": {"agree": 9, "disagree": 0, "too_close_to_tell": 1}, "mean_difference": 29.6, "mean_absolute_difference_as_percent_of_the_mean_size": 8.6, "mean_absolute_difference_in_changes_between_members_as_percent_of_their_mean_size": 36.3}, "HSE06 against r²SCAN+rVV10": {"on_each_member's_sign": {"agree": 5, "disagree": 0}, "on_each_pair's_order": {"agree": 8, "disagree": 0, "too_close_to_tell": 2}, "mean_difference": -58.2, "mean_absolute_difference_as_percent_of_the_mean_size": 16.9, "mean_absolute_difference_in_changes_between_members_as_percent_of_their_mean_size": 39.2}}}, {"quantity": "the mean barrier to one step of the wall, in mJ/m²", "methods_and_checks": ["Plane-wave PAW DFT at 0 K in the DFT code. The structures are r²SCAN+rVV10's, and the other methods are single points on those, scaled to their own lattices. These barriers are for a periodic cell, and none has been checked against a measurement. In AlN eight defects' effects on one changed by 100% of their mean size, on average, in a cell of twice the area."], "members": [{"member": "Ce", "r²SCAN+rVV10": 35.0, "r²SCAN": 40.0, "PBEsol": 28.0, "HSE06": 38.0}, {"member": "La and Ta in the ratio 1:1", "note": "One of those two cells sheared by 0.6 Å, so a layer of it may have turned towards the monoclinic phase.", "r²SCAN+rVV10": 90.0}, {"member": "Ti", "r²SCAN+rVV10": 90.0, "r²SCAN": 90.0, "PBEsol": 87.0, "HSE06": 83.0}, {"member": "Y and Nb in the ratio 1:1", "note": "Band 3 passes a form that lies at least 80 meV below both its ends (45% of its height), which the values leave out.", "r²SCAN+rVV10": 87.0}, {"member": "Zr", "r²SCAN+rVV10": 70.0, "r²SCAN": 74.0, "PBEsol": 63.0, "HSE06": 68.0}], "agreement": {"margin": 10.0, "all methods": {"on_each_member's_sign": {"agree": 3, "disagree": 0}, "on_each_pair's_order": {"agree": 3, "disagree": 0}}, "r²SCAN against r²SCAN+rVV10": {"on_each_member's_sign": {"agree": 3, "disagree": 0}, "on_each_pair's_order": {"agree": 3, "disagree": 0}, "mean_difference": 3.0, "mean_absolute_difference_as_percent_of_the_mean_size": 4.6, "mean_absolute_difference_in_changes_between_members_as_percent_of_their_mean_size": 9.1}, "PBEsol against r²SCAN+rVV10": {"on_each_member's_sign": {"agree": 3, "disagree": 0}, "on_each_pair's_order": {"agree": 3, "disagree": 0}, "mean_difference": -5.67, "mean_absolute_difference_as_percent_of_the_mean_size": 8.7, "mean_absolute_difference_in_changes_between_members_as_percent_of_their_mean_size": 7.3}, "HSE06 against r²SCAN+rVV10": {"on_each_member's_sign": {"agree": 3, "disagree": 0}, "on_each_pair's_order": {"agree": 3, "disagree": 0}, "mean_difference": -2.0, "mean_absolute_difference_as_percent_of_the_mean_size": 6.2, "mean_absolute_difference_in_changes_between_members_as_percent_of_their_mean_size": 18.2}}}]}